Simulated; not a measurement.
{"material": "amorphous Si₇₅Y₁₉Al₆ oxide", "family": "silicate, aluminate and oxynitride glasses", "design": {"Al": 6, "Mg": 0, "Sr": 0, "La": 0, "Y": 19, "Sc": 0, "Ta": 0, "Ti": 0, "nitrogen": 0}, "nominal_atomic_percent": {"Si": 26.09, "Y": 6.61, "Al": 2.09, "O": 65.22}, "method": "One small cell of this glass, which a learned potential quenched from the melt. r²SCAN in the DFT code relaxed the atoms without spin, in a cell whose volume the potential had set, and HSE06 was run on the result. A gap lies between a cell's highest filled and lowest empty levels at Γ, so tail and defect states count. The formation energy is from the elements' crystals and O₂ and N₂ molecules, with no correction. The quench is many orders of magnitude faster than any real melt's, and the glass has no hydrogen or pores, so a deposited film may be denser or lighter. This composition may crystallise or unmix when it is really melted.", "check_against_measurements": "None of these values has been checked against measurements.", "atoms_in_the_cell": {"Al": 2, "O": 54, "Si": 21, "Y": 6}, "shows_crystalline_order": false, "formation_energy_ev_per_atom": -3.099, "r2scan_gap_ev": 4.323, "hse06_gap_ev": 5.426, "relaxation": {"converged": true, "steps": 12, "energy_change_ev": -0.158, "largest_force_left_ev_per_angstrom": 0.065}, "structure_from_the_learned_potential": {"cubic_cell_side_angstrom": 10.656, "positions_angstrom": {"Al": [[4.89, 0.929, 1.405], [7.408, 5.058, 5.01]], "O": [[6.552, 8.656, 3.052], [7.269, 1.822, 8.921], [5.699, 2.32, 2.287], [6.81, 8.154, 7.051], [2.453, 7.556, 5.953], [0.642, 3.622, 1.016], [7.383, 9.938, 8.818], [3.246, 1.072, 6.221], [8.667, 7.287, 2.099], [6.251, 6.415, 8.96], [10.528, 5.578, 9.628], [4.553, 8.719, 4.769], [0.25, 9.112, 5.476], [2.485, 0.63, 8.663], [7.087, 5.546, 6.669], [10.331, 8.27, 10.642], [6.455, 5.293, 0.789], [0.254, 6.568, 5.115], [3.206, 2.609, 3.853], [8.528, 7.954, 4.693], [5.935, 0.432, 0.1], [3.616, 4.286, 1.125], [7.923, 1.705, 3.704], [2.705, 5.602, 9.536], [10.293, 5.068, 2.96], [1.819, 6.322, 1.662], [4.645, 10.353, 2.597], [3.346, 1.181, 0.622], [5.444, 1.556, 4.874], [10.177, 1.489, 5.179], [6.871, 6.196, 3.786], [8.677, 9.93, 6.458], [4.997, 4.226, 9.534], [9.288, 10.223, 3.755], [4.669, 6.829, 6.737], [1.092, 4.172, 4.851], [4.08, 3.571, 6.124], [3.286, 5.706, 3.697], [0.795, 1.312, 10.556], [4.172, 7.717, 2.36], [7.768, 4.333, 9.31], [3.766, 9.361, 7.247], [2.644, 3.026, 9.566], [9.56, 2.875, 8.147], [1.156, 7.617, 8.594], [10.247, 1.632, 2.389], [1.056, 5.233, 7.454], [9.113, 4.74, 5.39], [5.13, 0.653, 8.205], [6.514, 3.802, 4.199], [1.834, 8.086, 3.556], [9.064, 2.425, 0.128], [9.142, 7.892, 8.198], [10.527, 10.008, 8.492]], "Si": [[6.193, 6.702, 7.374], [3.478, 4.287, 10.163], [6.358, 5.062, 9.879], [2.354, 1.502, 10.08], [4.978, 8.926, 3.182], [6.384, 0.511, 9.242], [8.026, 9.009, 7.688], [3.956, 2.221, 5.235], [2.767, 6.984, 2.757], [1.27, 6.006, 8.879], [1.162, 7.877, 4.999], [10.51, 2.246, 0.884], [6.415, 2.221, 3.763], [7.696, 7.546, 3.307], [9.311, 9.303, 5.056], [3.692, 0.298, 7.586], [10.506, 8.527, 9.093], [3.95, 8.214, 6.158], [9.468, 1.193, 3.766], [8.444, 2.799, 9.349], [10.461, 5.091, 4.531]], "Y": [[1.913, 3.981, 2.685], [2.717, 5.126, 5.976], [10.306, 6.391, 1.098], [10.587, 1.024, 7.237], [9.389, 5.153, 7.718], [5.343, 4.79, 2.482]]}}, "structure_relaxed_by_dft": {"cubic_cell_side_angstrom": 10.656, "positions_angstrom": {"Al": [[4.902, 0.9, 1.417], [7.397, 5.068, 4.996]], "O": [[6.507, 8.661, 3.027], [7.234, 1.835, 8.991], [5.664, 2.308, 2.31], [6.794, 8.186, 7.074], [2.428, 7.509, 5.951], [0.654, 3.608, 0.984], [7.488, 9.954, 8.84], [3.357, 1.119, 6.288], [8.631, 7.289, 2.106], [6.241, 6.425, 8.953], [10.527, 5.589, 9.576], [4.507, 8.703, 4.758], [0.205, 9.08, 5.463], [2.581, 0.57, 8.742], [7.091, 5.582, 6.659], [10.361, 8.282, 10.574], [6.436, 5.321, 0.791], [0.209, 6.54, 5.146], [3.353, 2.961, 4.122], [8.474, 7.948, 4.688], [5.971, 0.353, 0.147], [3.617, 4.279, 1.117], [7.927, 1.694, 3.631], [2.687, 5.587, 9.547], [10.308, 5.096, 2.945], [1.791, 6.313, 1.655], [4.615, 10.395, 2.67], [3.369, 1.221, 0.663], [5.524, 1.586, 4.936], [10.148, 1.487, 5.111], [6.826, 6.207, 3.79], [8.658, 9.944, 6.427], [4.985, 4.227, 9.534], [9.261, 10.187, 3.704], [4.674, 6.838, 6.717], [1.05, 4.123, 4.83], [4.254, 3.582, 6.423], [3.281, 5.748, 3.677], [0.816, 1.28, 10.545], [4.096, 7.786, 2.319], [7.752, 4.355, 9.34], [3.735, 9.346, 7.238], [2.643, 3.005, 9.567], [9.482, 2.894, 8.133], [1.173, 7.582, 8.522], [10.269, 1.612, 2.356], [1.093, 5.176, 7.422], [9.099, 4.722, 5.371], [5.193, 0.555, 8.237], [6.533, 3.802, 4.175], [1.759, 8.065, 3.553], [9.082, 2.432, 0.119], [9.17, 7.887, 8.151], [10.591, 10.005, 8.407]], "Si": [[6.181, 6.722, 7.368], [3.464, 4.271, 10.154], [6.32, 5.08, 9.887], [2.384, 1.485, 10.105], [4.927, 8.937, 3.175], [6.422, 0.465, 9.294], [8.051, 9.004, 7.681], [4.115, 2.323, 5.413], [2.727, 7.009, 2.737], [1.285, 5.977, 8.83], [1.132, 7.839, 5.014], [10.537, 2.232, 0.848], [6.427, 2.223, 3.755], [7.646, 7.547, 3.291], [9.286, 9.286, 5.024], [3.737, 0.272, 7.628], [10.561, 8.519, 9.03], [3.905, 8.197, 6.148], [9.455, 1.153, 3.694], [8.41, 2.823, 9.373], [10.447, 5.079, 4.513]], "Y": [[1.883, 4.028, 2.661], [2.779, 4.977, 5.869], [10.283, 6.442, 1.07], [10.391, 1.018, 7.169], [9.404, 5.167, 7.696], [5.303, 4.775, 2.486]]}}, "run_times": ["a learned potential's quench at 7 K/ps in LAMMPS, 4 melts to a run, 4 runs (400 to 402 atoms): 3,892 to 8,270 s each on 4 vCPUs (AMD EPYC).", "a learned potential's quench of 6 small cells in LAMMPS (78 atoms): 464 s on 4 vCPUs (AMD EPYC).", "r²SCAN relaxation, 6 runs (78 to 83 atoms): 27 to 90 s each on 16 vCPUs (AMD EPYC).", "r²SCAN single point, 6 runs (78 to 83 atoms): 6 to 12 s each on 16 vCPUs (AMD EPYC).", "HSE06 single point, 6 runs (78 to 83 atoms): 15 to 22 s each on 16 vCPUs (AMD EPYC, Intel Xeon)."]}